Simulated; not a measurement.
{"series": "Paramagnetic pairs with an interstitial H in cubic BN, at the charge +1", "what_changes": "its partner (a small v is a vacancy)", "about": "These values are gathered from the members' own records, and the series may have further members that aren't given here. A pair of members is compared in the methods that have both. The methods disagree on it if two put it in opposite orders, each by more than any stated margin, and it's otherwise too close to tell if one is within that margin. Signs are counted likewise. A percentage is null where the mean size is within the margin. Agreement between methods doesn't show that they're right.", "quantities": [{"quantity": "the principal hyperfine coupling of ¹¹B, for the shell and along the axis where it's largest in HSE06, in MHz", "methods_and_checks": ["These are calculated by DFT in VASP, in HSE06, a dielectric-dependent PBE0, r²SCAN and PBEsol, all at HSE06's static structure, with no spin–orbit coupling. Even in the hybrids, a small isotropic part can be off by tens of per cent or more for that reason, as each record's tests on radicals show. Each cell has one k-point. For the same spin density a coupling goes as 1/S. Against measured couplings, HSE06's median error in size was 7% for nuclei other than transition-metal guests' own, which passed our check, and 39% for those, which missed it: d³ and d⁵ ions were too small, and the d⁷ and d⁸ ions of Co, Ni and Cu too large."], "members": [{"member": "C_B, S = 1/2", "HSE06": 23.2, "DD-PBE0": 23.3, "r²SCAN": 24.9, "PBEsol": 22.9}, {"member": "H_i, S = 1/2", "note": "never the lowest charge", "HSE06": 92.1, "DD-PBE0": 92.0, "r²SCAN": 120.0, "PBEsol": 83.4}, {"member": "Mg_B, S = 1/2", "note": "its spin is spread widely", "HSE06": -17.6}, {"member": "O_N, S = 1/2", "note": "never the lowest charge", "HSE06": 147.0, "DD-PBE0": 146.0, "r²SCAN": 178.0, "PBEsol": 120.0}, {"member": "S_N, S = 1/2", "note": "never the lowest charge", "HSE06": 142.0, "DD-PBE0": 140.0, "r²SCAN": 179.0, "PBEsol": 107.0}, {"member": "Si_B, S = 1/2", "note": "never the lowest charge", "HSE06": 16.0, "DD-PBE0": 16.4, "r²SCAN": 12.9, "PBEsol": 20.3}, {"member": "v_B, S = 3/2", "note": "another state is lower", "HSE06": -9.01, "DD-PBE0": -8.83, "r²SCAN": -9.44, "PBEsol": -5.94}, {"member": "v_N, S = 1/2", "HSE06": 179.0, "DD-PBE0": 177.0, "r²SCAN": 198.0, "PBEsol": 159.0}]}, {"quantity": "the principal hyperfine coupling of ¹⁴N, for the shell and along the axis where it's largest in HSE06, in MHz", "methods_and_checks": ["These are calculated by DFT in VASP, in HSE06, a dielectric-dependent PBE0, r²SCAN and PBEsol, all at HSE06's static structure, with no spin–orbit coupling. Even in the hybrids, a small isotropic part can be off by tens of per cent or more for that reason, as each record's tests on radicals show. Each cell has one k-point. For the same spin density a coupling goes as 1/S. Against measured couplings, HSE06's median error in size was 7% for nuclei other than transition-metal guests' own, which passed our check, and 39% for those, which missed it: d³ and d⁵ ions were too small, and the d⁷ and d⁸ ions of Co, Ni and Cu too large."], "members": [{"member": "C_B, S = 1/2", "HSE06": 64.3, "DD-PBE0": 63.4, "r²SCAN": 66.4, "PBEsol": 55.6}, {"member": "H_i, S = 1/2", "note": "never the lowest charge", "HSE06": 23.5, "DD-PBE0": 23.2, "r²SCAN": 24.5, "PBEsol": 20.2}, {"member": "Mg_B, S = 1/2", "note": "its spin is spread widely", "HSE06": 52.9}, {"member": "O_N, S = 1/2", "note": "never the lowest charge", "HSE06": 8.0, "DD-PBE0": 7.84, "r²SCAN": 9.76, "PBEsol": 6.26}, {"member": "S_N, S = 1/2", "note": "never the lowest charge", "HSE06": 74.1, "DD-PBE0": 73.3, "r²SCAN": 75.7, "PBEsol": 65.1}, {"member": "Si_B, S = 1/2", "note": "never the lowest charge", "HSE06": 25.0, "DD-PBE0": 24.9, "r²SCAN": 26.2, "PBEsol": 22.7}, {"member": "v_B, S = 3/2", "note": "another state is lower", "HSE06": 36.8, "DD-PBE0": 36.0, "r²SCAN": 39.7, "PBEsol": 25.1}, {"member": "v_N, S = 1/2", "HSE06": 6.1, "DD-PBE0": 6.08, "r²SCAN": 6.88, "PBEsol": 6.25}]}]}